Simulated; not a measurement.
{"formula": "Li2BaZn2Si2", "space_group": "R-3m", "property": "plasma frequency and Fermi velocity", "method": {"name": "r²SCAN", "program": "The DFT code and BoltzTraP2 26.3.1", "known_error": "In our tests on 28 metals, its plasma frequencies missed the measured ones by 13% in the median and were mostly too high, most of all in the magnets Fe and FeSn, at 1.7 and 2.6 times the measured."}, "notes": ["BoltzTraP2 interpolated the bands from 169 irreducible k-points. The sums over the Fermi surface are at 300 K, without spin–orbit coupling. The plasma frequency is Drude's, unscreened. All electrons are taken to have one mean free path λ, which isn't calculated. Correlations that make electrons heavier are left out."], "values": {"plasma_frequency_eV": 2.82, "rms_fermi_velocity_1e5_m_per_s": 4.67, "resistivity_times_mean_free_path_1e-16_ohm_m2": 31.1, "lowest_plasma_frequency_eV": 2.12, "highest_plasma_frequency_eV": 3.12, "resistivity_times_mean_free_path_along_best_axis_1e-16_ohm_m2": 25.9, "resistivity_times_mean_free_path_along_worst_axis_1e-16_ohm_m2": 52.1}, "structure": {"cell": {"a": 4.266, "c": 26.729}, "sites": [["Li", "6c", 0, 0, 0.1407], ["Ba", "3a", 0, 0, 0], ["Zn", "6c", 0, 0, 0.4322], ["Si", "6c", 0, 0, 0.2427]], "relaxed_in": "r²SCAN", "starting_structure": "a guess, made by putting other elements into another crystal's structure, and relaxing or resizing it with learned potentials"}, "ground_state": {"method": "r²SCAN", "program": "dft", "energy_above_hull_meV_per_atom": 0, "magnetic_order": "none"}, "notes_on_the_results": {"notes": ["The plasma frequency is 3.12 eV in the ab plane and 2.12 along c, with a root mean square of 2.82. On their own k-mesh, these sums have 0.28 states per eV and atom at the Fermi level.", "The resistivity times λ is 25.9 × 10⁻¹⁶ Ω m² in the ab plane and 52.1 along c, with a harmonic mean of 31.1."]}, "run_times": {"this_property": ["r²SCAN single point with band energies, 2 runs (7 atoms, 392 k-points): 10 s (bands at 66 k-points) and 14 s (bands at 169 k-points) on 4 vCPUs (Intel Xeon).", "r²SCAN single point with band energies (7 atoms, 392 k-points, bands at 320 k-points): 12 s on 16 vCPUs (Intel Xeon).", "BoltzTraP2, band interpolation and Boltzmann transport, 2 runs (7 atoms, 5 bands): 6 s (66 irreducible k-points) and 8 s (169 irreducible k-points) on 4 vCPUs (Intel Xeon).", "Together these used 5.7 vCPU-minutes."]}}